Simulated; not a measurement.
{"material": "amorphous Si₅₈Mg₂₂Ta₂₀ oxynitride with 23% N", "family": "silicate, aluminate and oxynitride glasses", "design": {"Al": 0, "Mg": 22, "Sr": 0, "La": 0, "Y": 0, "Sc": 0, "Ta": 20, "Ti": 0, "nitrogen": 23}, "nominal_atomic_percent": {"Si": 21.59, "Mg": 8.19, "Ta": 7.45, "O": 48.33, "N": 14.44}, "method": "One small cell of this glass, which a learned potential quenched from the melt. r²SCAN in the DFT code relaxed the atoms without spin, in a cell whose volume the potential had set, and HSE06 was run on the result. A gap lies between a cell's highest filled and lowest empty levels at Γ, so tail and defect states count. The formation energy is from the elements' crystals and O₂ and N₂ molecules, with no correction. The quench is many orders of magnitude faster than any real melt's, and the glass has no hydrogen or pores, so a deposited film may be denser or lighter. This composition may crystallise, unmix or lose nitrogen when it is really melted.", "check_against_measurements": "None of these values has been checked against measurements.", "atoms_in_the_cell": {"Mg": 7, "N": 12, "O": 40, "Si": 18, "Ta": 6}, "shows_crystalline_order": false, "formation_energy_ev_per_atom": -2.429, "r2scan_gap_ev": 3.13, "hse06_gap_ev": 4.037, "relaxation": {"converged": true, "steps": 18, "energy_change_ev": -0.505, "largest_force_left_ev_per_angstrom": 0.044}, "structure_from_the_learned_potential": {"cubic_cell_side_angstrom": 10.374, "positions_angstrom": {"Mg": [[0.804, 6.876, 9.33], [6.377, 5.287, 0.652], [7.326, 4.211, 6.43], [4.427, 4.841, 2.945], [7.801, 9.028, 5.531], [5.05, 10.322, 2.585], [8.154, 0.367, 1.178]], "N": [[1.323, 8.92, 2.593], [7.026, 9.999, 7.204], [6.161, 8.506, 2.99], [10.015, 6.854, 3.451], [7.564, 6.108, 2.178], [1.871, 7.54, 5.009], [5.222, 7.944, 8.343], [2.0, 10.186, 10.185], [4.931, 1.861, 3.533], [1.117, 10.226, 5.014], [9.628, 10.282, 8.012], [4.545, 0.035, 8.822]], "O": [[10.338, 5.392, 8.579], [3.69, 6.293, 6.743], [7.585, 0.139, 4.343], [3.944, 3.049, 5.846], [9.96, 3.927, 2.388], [1.555, 2.505, 4.649], [8.018, 4.848, 4.773], [2.348, 4.643, 10.14], [2.145, 0.354, 7.593], [4.33, 6.598, 4.133], [0.414, 7.63, 0.715], [3.018, 2.2, 9.372], [7.825, 4.425, 10.0], [1.111, 8.048, 7.86], [9.111, 3.748, 7.269], [6.596, 7.645, 0.453], [6.235, 5.561, 7.111], [6.629, 2.367, 5.637], [2.709, 7.16, 10.057], [5.785, 3.806, 1.894], [3.693, 9.149, 3.876], [0.03, 1.289, 2.89], [0.013, 5.715, 5.869], [5.608, 8.314, 5.591], [4.271, 5.81, 1.319], [2.685, 4.882, 4.646], [4.576, 0.579, 5.887], [7.651, 2.514, 3.247], [9.408, 1.831, 5.196], [0.498, 2.959, 9.236], [7.391, 9.955, 9.808], [6.346, 1.059, 1.494], [1.519, 3.929, 6.85], [9.249, 2.019, 0.661], [7.861, 1.841, 8.649], [8.699, 8.712, 1.929], [1.502, 2.631, 1.197], [9.655, 8.308, 5.746], [4.649, 5.498, 9.161], [4.274, 9.155, 0.998]], "Si": [[0.168, 7.117, 5.074], [0.091, 4.715, 7.147], [2.405, 3.514, 5.557], [3.09, 6.364, 5.252], [5.003, 1.971, 5.185], [10.37, 2.475, 1.776], [1.877, 3.09, 10.056], [8.048, 0.228, 8.384], [6.164, 2.365, 2.483], [5.029, 6.323, 7.758], [0.446, 1.321, 4.479], [2.023, 9.056, 4.146], [7.864, 1.667, 4.648], [7.24, 7.748, 1.978], [3.512, 5.748, 10.3], [2.924, 0.604, 9.004], [10.241, 8.029, 2.201], [5.024, 8.111, 4.09]], "Ta": [[0.659, 9.606, 7.052], [5.246, 9.626, 7.075], [8.965, 3.239, 9.249], [5.593, 9.069, 9.892], [8.834, 5.239, 3.219], [2.325, 8.762, 0.827]]}}, "structure_relaxed_by_dft": {"cubic_cell_side_angstrom": 10.374, "positions_angstrom": {"Mg": [[0.64, 6.845, 9.345], [6.502, 5.369, 0.488], [7.352, 4.321, 6.448], [4.308, 4.454, 2.809], [7.679, 9.096, 5.353], [5.572, 0.111, 3.254], [8.156, 0.384, 1.107]], "N": [[1.326, 8.872, 2.581], [7.007, 10.098, 7.126], [6.247, 8.442, 3.134], [10.026, 6.801, 3.492], [7.617, 6.057, 2.175], [1.842, 7.592, 5.082], [5.301, 7.979, 8.294], [2.045, 9.988, 10.143], [4.948, 2.459, 3.554], [1.139, 10.251, 4.994], [9.634, 0.014, 7.899], [4.672, 0.075, 8.848]], "O": [[10.289, 5.248, 8.685], [3.641, 6.308, 6.856], [7.346, 0.364, 4.286], [3.883, 3.054, 6.024], [10.037, 3.917, 2.352], [1.551, 2.528, 4.67], [8.099, 4.976, 4.831], [2.431, 4.472, 9.908], [2.354, 0.015, 7.508], [4.289, 6.574, 4.231], [0.368, 7.524, 0.756], [2.983, 2.017, 9.28], [7.952, 4.454, 9.954], [0.84, 7.965, 7.841], [9.087, 3.734, 7.22], [6.666, 7.649, 0.509], [6.178, 5.548, 7.179], [6.67, 2.55, 5.66], [2.574, 7.037, 9.929], [5.816, 3.843, 1.538], [3.708, 9.147, 3.839], [0.07, 1.291, 2.855], [0.017, 5.794, 6.005], [5.514, 8.394, 5.616], [3.805, 5.724, 1.484], [2.601, 4.899, 4.774], [4.768, 0.664, 5.609], [7.673, 2.77, 3.236], [9.386, 1.816, 5.12], [0.493, 2.783, 9.178], [7.458, 9.941, 9.768], [6.401, 1.079, 1.711], [1.452, 3.877, 6.915], [9.243, 2.02, 0.666], [7.794, 1.87, 8.678], [8.712, 8.695, 2.009], [1.534, 2.581, 1.123], [9.578, 8.376, 5.669], [4.743, 5.638, 9.364], [4.276, 8.853, 0.857]], "Si": [[0.132, 7.142, 5.122], [0.061, 4.701, 7.197], [2.363, 3.521, 5.64], [3.06, 6.376, 5.336], [5.031, 2.215, 5.211], [0.031, 2.47, 1.737], [1.884, 2.964, 9.95], [8.05, 0.27, 8.346], [6.218, 2.56, 2.391], [5.003, 6.339, 7.841], [0.462, 1.327, 4.446], [2.026, 9.073, 4.126], [7.84, 1.851, 4.61], [7.284, 7.697, 2.037], [3.399, 5.681, 10.329], [2.969, 0.422, 8.962], [10.26, 7.981, 2.232], [4.978, 8.049, 4.121]], "Ta": [[0.611, 9.541, 7.0], [5.214, 9.769, 7.048], [9.0, 3.214, 9.206], [5.621, 8.992, 9.861], [8.876, 5.196, 3.23], [2.364, 8.577, 0.822]]}}, "run_times": ["a learned potential's quench at 7 K/ps in LAMMPS, 4 melts to a run, 4 runs (400 to 403 atoms): 3,202 to 3,856 s each on 4 vCPUs (AMD EPYC).", "a learned potential's quench of 6 small cells in LAMMPS (83 atoms): 223 s on 4 vCPUs (AMD EPYC).", "r²SCAN relaxation, 6 runs (81 to 83 atoms): 45 to 80 s each on 16 vCPUs (Intel Xeon).", "r²SCAN single point, 6 runs (81 to 83 atoms): 7 to 13 s each on 16 vCPUs (Intel Xeon).", "HSE06 single point, 6 runs (81 to 83 atoms): 16 to 41 s each on 16 vCPUs (Intel Xeon)."]}